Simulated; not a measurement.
{"material": "R-3 CaSnF₆(01-12) on Imma Zn₂SnO₄(101) [spinel (111)]", "family": "junctions of semiconductors and insulators", "design": {"substrate": "Zn2SnO4", "film": "CaSnF6", "fit": 1}, "method": "One abrupt interface between two stoichiometric slabs in vacuum, at 0 K, with the film strained to the substrate. Indices are on the axes of each space group's standard setting. Each crystal was relaxed beforehand in r²SCAN+rVV10 in VASP. The learned potential PET-MAD ranked its faces and endings, and with D3 chose the arrangement, and but for magnetic metals and some other magnets set the film's thinning and inner displacements and each slab's far face, which DFT holds as they are. r²SCAN+rVV10 in our DFT code (PAW, 480 eV, dipole correction) relaxed up to 6 Å on each side of the interface, and the same atoms of each slab alone, for up to three pairs of endings. The values are those of the pair with the highest work of separation less the cost of its two cuts, which is the potential's less what the bare slabs gain in DFT. Band edges are those of the unstrained bulk crystals in HSE06, plus any spin–orbit shift from r²SCAN in VASP, lined up by the atoms' potentials in each slab's middle, and followed to the interface along any field there.", "check_against_measurements": {"summary": "The valence offsets were compared with published measurements on 103 pairs, whatever face was measured, and the conduction offsets on 40, many of them derived from measured gaps. They were 0.91 and 0.93 eV off (root mean square). Half of the valence offsets were within 0.38 eV, but 19 missed by over 1 eV, and the worst by 3.9 eV. Sorted afterwards, those with a face that is said to be made neutral by a partly filled plane, or with a warning of a field, did no better than predicting no change, and those with a gap of over 6 eV were about 1.2 eV off. The work and the dipole are unchecked. About a fifth of the library was added after this comparison: most of its magnets, ordered alloys and semimetals, every crystal of over 24 atoms, and those with Pr, Nd or a noble gas.", "properties": {"valence offset": {"bar": "missed, with a mean error in a change of 0.92 eV, against a bar of 0.35 and 1.76 for predicting no change", "least_change_taken_as_resolved": "0.95 eV"}, "conduction offset": {"bar": "missed, with a mean error in a change of 0.70 eV, against a bar of 0.35 and 1.42 for predicting no change", "least_change_taken_as_resolved": "0.95 eV"}}}, "known_limit": "Our DFT code often warns that a k-mesh, which is shifted off Γ, lacks the crystal's symmetry. For 107 bulk crystals with that warning, the HSE06 gaps were within 0.1 eV of VASP's. Its effect on the slabs is untested.", "warnings": ["Zn₂SnO₄ is a small ordered cell, which stands for a crystal whose mixed atoms are usually disordered. Its gap and band edges may differ from a random one's by a few tenths of an eV.", "Nothing tests how far the two crystals would react in time, or whether this interface could be grown. Other faces, endings or oxygen contents can give very different values."], "caution": "Some of these results are doubtful; see the notes after them.", "substrate": {"formula": "Zn2SnO4", "space_group": "Imma", "lattice_lengths_A": [5.984, 6.236, 8.66], "face": "(101)", "cells_in_the_ending": 2, "outer_planes_before_relaxing": "Zn, Zn₂ at 0.7 Å, O₈ at 1.3 Å, Zn₂Sn₄ at 2.5 Å", "on_the_relaxed_bare_face": "each element's outermost atom lies at a depth of 0.0 Å for Zn, 0.9 Å for O and 2.1 Å for Sn", "hse06_gap_eV": 2.82, "r2scan_rvv10_gap_without_spin_orbit_coupling_eV": 1.53, "spin_orbit_coupling_included": true, "bare_ionisation_energy_eV": 6.17, "bare_electron_affinity_eV": 3.35}, "film": {"formula": "CaSnF6", "space_group": "R-3", "lattice_lengths_A": [5.176, 5.176, 15.222], "face": "(01-12)", "cells_in_the_ending": 1, "outer_planes_before_relaxing": "F, F₂ at 1.2 Å, CaSn at 1.8 Å, F₂ at 2.4 Å (the cut goes through a plane of F₂, and leaves it partly filled, with F)", "on_the_relaxed_bare_face": "each element's outermost atom lies at a depth of 0.0 Å for F, 1.7 Å for Sn and 1.9 Å for Ca", "note": "The lattice lengths are the unstrained crystal's, and the bare levels the strained film's.", "hse06_gap_eV": 7.97, "r2scan_rvv10_gap_without_spin_orbit_coupling_eV": 6.47, "spin_orbit_coupling_included": true, "bare_ionisation_energy_eV": 11.67, "bare_electron_affinity_eV": 3.7}, "fit": "2 cells of CaSnF₆(01-12) on 2 of Zn₂SnO₄(101), with [01-1-1] along [1-1-1], in 65.6 Å² and 220 atoms; the film is strained by +4.9% and +2.6% in the plane and +0.5% along its normal", "values": {"valence_offset_eV": -3.59, "conduction_offset_eV": 1.56, "work_of_separation_J_per_m2": 0.78, "shortest_distance_across_A": 2.02, "interface_dipole_eV": 1.91, "alignment": "straddling (type I), with the lower conduction edge in Zn₂SnO₄ and the higher valence edge in Zn₂SnO₄"}, "standard_errors": {}, "definitions": {"valence_offset_eV": "The film's valence edge less the substrate's.", "conduction_offset_eV": "The film's conduction edge less the substrate's.", "work_of_separation_J_per_m2": "The energy to part the interface into two relaxed slabs, with the film still strained.", "shortest_distance_across_A": "The shortest distance between an atom of the substrate and one of the film.", "interface_dipole_eV": "How far joining raises the film's levels against the substrate's, from where a common vacuum level puts them."}, "search": ["the learned potential PET-MAD, with D3's dispersion, relaxed 32 placings, and has a work of separation of 0.64 J/m² for this one", "Zn₂SnO₄(101) is made neutral by a partly filled outer plane, and ends, before relaxing and in 2 cells of its face, in Zn, Zn₂ at 0.7 Å, O₈ at 1.3 Å, Zn₂Sn₄ at 2.5 Å", "CaSnF₆ ends, before relaxing and in one cell of its face, in F, F₂ at 1.2 Å, CaSn at 1.8 Å, F₂ at 2.4 Å (the cut goes through a plane of F₂, and leaves it partly filled, with F)", "Zn₂SnO₄'s indices are on its ordered cell's axes, and its (101) is the (111) face of its parent spinel"], "other_endings": [], "bonding": "shortest distance across 2.02 Å (F–Zn, the film's atom first); contacts within 1.17 times their covalent radii and 0.7 Å of both atoms' shortest: F–Zn 3.0 per nm² at 2.02–2.08 Å, Ca–O 4.6 per nm² at 2.38–2.46 Å", "structure": {"cell_A": [[-2.939, 5.365, 0.0], [-9.296, -5.365, 0.0], [0.0, 0.0, 57.6]], "symbols": "Zn Zn Zn O O O O O O O O Zn Sn Sn Zn Sn Sn O O O O O O O O Zn Zn Zn Zn Zn Zn O O O O O O O O Zn Sn Sn Zn Sn Sn O O O O O O O O Zn Zn Zn Zn Zn Zn O O O O O O O O Zn Sn Sn Zn Sn Sn O O O O O O O O Zn Zn Zn Zn Zn Zn O O O O O O O O Zn Sn Sn Zn Sn Sn O O O O O O O O Zn Zn Zn Zn Zn Zn O O O O O O O O Zn Sn Sn Zn Sn Sn O O O O O O O O Zn Zn Zn F F F Ca Sn F F F F F F Ca Sn F F F F F F Ca Sn F F F F F F Ca Sn F F F F F F Ca Sn F F F F F F Ca Sn F F F F F F Ca Sn F F F F F F Ca Sn F F F F F F Ca Sn F F F F F F Ca Sn F F F", "substrate_atoms": 140, "positions_from_the_learned_potential_A": [[-8.64, -0.34, 6.8], [-8.95, -3.84, 7.64], [-5.72, 1.66, 7.62], [-1.22, 0.62, 7.86], [-8.89, -1.94, 7.72], [-7.39, 0.72, 7.69], [-5.74, 3.48, 7.81], [-10.18, 0.59, 7.7], [-4.17, 0.65, 7.82], [-2.55, 3.33, 7.9], [-5.85, -1.99, 7.96], [-7.27, -1.12, 9.14], [-8.78, 1.63, 8.98], [-10.42, -1.15, 8.99], [-4.16, 4.21, 8.78], [-2.67, 1.54, 8.9], [-4.25, -1.08, 8.9], [-8.86, -0.19, 10.03], [-2.79, -0.18, 10.1], [-10.46, -2.86, 10.14], [-7.3, 2.49, 10.13], [-7.28, -2.9, 10.16], [-11.84, -0.32, 10.15], [-4.04, 2.52, 10.12], [-5.73, -0.32, 10.17], [-8.88, -3.86, 10.78], [-5.61, 1.56, 10.75], [-5.78, -1.98, 11.43], [-2.7, 3.38, 11.4], [-8.97, -0.12, 12.12], [-2.85, -0.12, 12.12], [-10.57, -1.11, 12.73], [-8.87, 1.76, 12.73], [-4.45, -1.11, 12.73], [-2.76, 1.76, 12.73], [-7.32, -1.1, 12.74], [-4.14, 4.26, 12.74], [-8.91, -3.78, 12.74], [-5.74, 1.59, 12.74], [-7.31, 2.52, 13.89], [-5.84, -0.16, 13.89], [-7.43, -2.85, 13.89], [-10.49, -2.85, 13.89], [-11.96, -0.16, 13.89], [-4.25, 2.52, 13.89], [-5.95, -1.91, 15.04], [-2.77, 3.45, 15.04], [-10.48, 0.78, 15.04], [-4.37, 0.78, 15.04], [-7.23, 0.78, 15.05], [-8.93, -2.08, 15.05], [-1.11, 0.78, 15.05], [-5.75, 3.28, 15.05], [-8.84, -0.2, 15.66], [-2.72, -0.2, 15.66], [-5.85, 1.65, 16.35], [-9.03, -3.71, 16.35], [-6.04, -1.86, 17.05], [-2.86, 3.51, 17.05], [-7.64, -2.84, 17.65], [-5.95, 0.02, 17.65], [-4.47, 2.52, 17.65], [-12.06, 0.02, 17.65], [-7.33, 2.53, 17.66], [-10.51, -2.84, 17.66], [-8.93, -0.15, 17.67], [-2.81, -0.15, 17.67], [-4.38, 0.79, 18.81], [-5.85, 3.47, 18.81], [-7.44, 0.79, 18.81], [-10.5, 0.79, 18.81], [-9.03, -1.9, 18.81], [-1.33, 0.79, 18.81], [-5.96, 1.72, 19.96], [-9.14, -3.65, 19.96], [-7.56, -0.96, 19.97], [-4.38, 4.41, 19.97], [-4.3, -0.95, 19.97], [-8.94, 1.55, 19.97], [-10.42, -0.95, 19.97], [-2.82, 1.55, 19.97], [-5.91, -1.94, 20.58], [-2.73, 3.43, 20.58], [-2.92, -0.08, 21.27], [-9.04, -0.08, 21.27], [-6.05, 1.77, 21.97], [-9.23, -3.59, 21.97], [-7.66, 0.79, 22.58], [-3.02, -1.71, 22.58], [-1.54, 0.79, 22.58], [-9.14, -1.71, 22.58], [-4.4, 0.8, 22.58], [-10.52, 0.8, 22.58], [-6.0, -1.88, 22.59], [-2.82, 3.48, 22.59], [-4.4, 4.42, 23.74], [-2.93, 1.73, 23.74], [-4.52, -0.95, 23.74], [-7.58, -0.95, 23.74], [-9.04, 1.73, 23.74], [-10.63, -0.95, 23.74], [-3.03, -0.02, 24.88], [-9.15, -0.02, 24.88], [-7.57, 2.67, 24.89], [-10.75, -2.69, 24.89], [-4.32, 2.68, 24.9], [-6.01, -0.18, 24.9], [-7.49, -2.69, 24.9], [-12.13, -0.18, 24.9], [-5.91, 1.7, 25.52], [-9.09, -3.68, 25.58], [-2.87, 3.55, 26.25], [-6.14, -1.83, 26.21], [-3.09, 0.05, 26.85], [-9.28, 0.03, 26.89], [-4.69, -0.92, 27.45], [-3.04, 1.89, 27.48], [-10.85, -0.94, 27.52], [-6.22, -3.46, 27.48], [-4.42, 4.44, 27.5], [-7.61, -0.92, 27.49], [-6.01, 1.76, 27.53], [-9.19, -3.6, 27.56], [-10.73, -2.65, 28.9], [-9.28, -5.35, 28.73], [-4.49, 2.7, 28.63], [-4.67, -2.68, 28.59], [-6.11, -0.03, 28.62], [-7.7, -2.69, 28.74], [-3.05, 3.6, 29.73], [-6.14, -1.76, 29.7], [-4.68, 0.93, 29.84], [-7.79, -4.43, 29.79], [-1.41, 0.94, 29.83], [-6.04, 3.45, 29.84], [-7.44, 0.96, 29.87], [-9.15, -1.89, 29.88], [-2.98, -0.01, 29.87], [-9.11, -0.03, 30.01], [-6.16, 1.87, 31.01], [-6.23, -1.69, 50.8], [-8.79, -0.99, 49.6], [-7.79, -3.65, 49.43], [-10.85, -0.46, 48.92], [-7.05, -1.83, 49.07], [-6.43, 0.01, 48.6], [-5.39, -2.74, 48.42], [-7.73, -1.94, 47.21], [-10.21, 0.1, 46.9], [-5.02, -1.75, 45.63], [-7.11, 0.88, 45.58], [-7.18, -1.39, 45.08], [-10.97, -0.05, 45.08], [-7.23, -3.66, 44.57], [-9.36, -1.06, 44.52], [-7.11, 2.53, 43.27], [-6.73, -0.66, 43.01], [-9.13, 0.23, 41.76], [-8.31, -2.53, 41.71], [-8.37, -4.8, 41.2], [-7.51, -0.78, 41.2], [-6.71, 0.97, 40.69], [-5.9, -1.79, 40.64], [-8.3, -0.89, 39.39], [-7.92, -4.08, 39.12], [-5.67, -0.5, 37.88], [-7.79, 2.11, 37.83], [-7.85, -0.17, 37.31], [-8.7, -4.19, 37.32], [-7.91, -2.42, 36.83], [-10.0, 0.21, 36.73], [-4.89, -1.67, 35.5], [-7.16, 0.63, 35.24], [-6.73, -3.83, 34.26], [-8.52, -1.35, 33.85], [-8.88, -3.63, 33.28], [-8.11, 0.56, 33.54], [-7.39, 2.35, 32.83], [-6.37, -0.02, 32.71], [-9.31, 0.43, 32.03], [-1.58, 1.0, 50.8], [-4.14, 1.69, 49.6], [-3.14, -0.97, 49.43], [-6.2, 2.23, 48.92], [-2.4, 0.85, 49.07], [-1.78, 2.7, 48.6], [-0.74, -0.06, 48.42], [-3.08, 0.75, 47.21], [-5.56, 2.78, 46.9], [-9.66, -4.44, 45.63], [-2.47, 3.57, 45.58], [-2.53, 1.29, 45.08], [-6.33, 2.64, 45.08], [-2.58, -0.98, 44.57], [-4.71, 1.62, 44.52], [-11.76, -0.16, 43.27], [-2.08, 2.02, 43.01], [-4.48, 2.92, 41.76], [-3.66, 0.16, 41.71], [-3.72, -2.12, 41.2], [-2.87, 1.91, 41.2], [-2.06, 3.65, 40.69], [-1.25, 0.89, 40.64], [-3.65, 1.79, 39.39], [-3.27, -1.39, 39.12], [-10.32, -3.18, 37.88], [-3.14, 4.79, 37.83], [-3.2, 2.51, 37.31], [-4.05, -1.51, 37.32], [-3.29, 0.23, 36.76], [-5.37, 2.92, 36.69], [-9.39, -4.23, 35.43], [-2.69, 3.47, 35.3], [-2.24, -1.28, 33.97], [-4.06, 1.37, 34.29], [-4.38, -0.75, 33.62], [-3.46, 3.15, 33.54], [-2.84, 4.89, 32.87], [-1.78, 2.27, 32.97], [-4.5, 2.46, 32.02]], "relaxed_positions_A": [[-8.64, -0.34, 6.8], [-8.95, -3.84, 7.64], [-5.72, 1.66, 7.62], [-1.22, 0.62, 7.86], [-8.89, -1.94, 7.72], [-7.39, 0.72, 7.69], [-5.74, 3.48, 7.81], [-10.18, 0.59, 7.7], [-4.17, 0.65, 7.82], [-2.55, 3.33, 7.9], [-5.85, -1.99, 7.96], [-7.27, -1.12, 9.14], [-8.78, 1.63, 8.98], [-10.42, -1.15, 8.99], [-4.16, 4.21, 8.78], [-2.67, 1.54, 8.9], [-4.25, -1.08, 8.9], [-8.86, -0.19, 10.03], [-2.79, -0.18, 10.1], [-10.46, -2.86, 10.14], [-7.3, 2.49, 10.13], [-7.28, -2.9, 10.16], [-11.84, -0.32, 10.15], [-4.04, 2.52, 10.12], [-5.73, -0.32, 10.17], [-8.88, -3.86, 10.78], [-5.61, 1.56, 10.75], [-5.78, -1.98, 11.43], [-2.7, 3.38, 11.4], [-8.97, -0.12, 12.12], [-2.85, -0.12, 12.12], [-10.57, -1.11, 12.73], [-8.87, 1.76, 12.73], [-4.45, -1.11, 12.73], [-2.76, 1.76, 12.73], [-7.32, -1.1, 12.74], [-4.14, 4.26, 12.74], [-8.91, -3.78, 12.74], [-5.74, 1.59, 12.74], [-7.31, 2.52, 13.89], [-5.84, -0.16, 13.89], [-7.43, -2.85, 13.89], [-10.49, -2.85, 13.89], [-11.96, -0.16, 13.89], [-4.25, 2.52, 13.89], [-5.95, -1.91, 15.04], [-2.77, 3.45, 15.04], [-10.48, 0.78, 15.04], [-4.37, 0.78, 15.04], [-7.23, 0.78, 15.05], [-8.93, -2.08, 15.05], [-1.11, 0.78, 15.05], [-5.75, 3.28, 15.05], [-8.84, -0.2, 15.66], [-2.72, -0.2, 15.66], [-5.85, 1.65, 16.35], [-9.03, -3.71, 16.35], [-6.04, -1.86, 17.05], [-2.86, 3.51, 17.05], [-7.64, -2.84, 17.65], [-5.95, 0.02, 17.65], [-4.47, 2.52, 17.65], [-12.06, 0.02, 17.65], [-7.33, 2.53, 17.66], [-10.51, -2.84, 17.66], [-8.93, -0.15, 17.67], [-2.81, -0.15, 17.67], [-4.38, 0.79, 18.81], [-5.85, 3.47, 18.81], [-7.44, 0.79, 18.81], [-10.5, 0.79, 18.81], [-9.03, -1.9, 18.81], [-1.33, 0.79, 18.81], [-5.96, 1.72, 19.96], [-9.14, -3.65, 19.96], [-7.56, -0.96, 19.97], [-4.38, 4.41, 19.97], [-4.3, -0.95, 19.97], [-8.94, 1.55, 19.97], [-10.42, -0.95, 19.97], [-2.82, 1.55, 19.97], [-5.91, -1.94, 20.58], [-2.73, 3.43, 20.58], [-2.92, -0.08, 21.27], [-9.04, -0.08, 21.27], [-6.05, 1.77, 21.97], [-9.23, -3.59, 21.97], [-7.66, 0.79, 22.58], [-3.02, -1.71, 22.58], [-1.54, 0.79, 22.58], [-9.14, -1.71, 22.58], [-4.4, 0.8, 22.58], [-10.52, 0.8, 22.58], [-6.0, -1.88, 22.59], [-2.82, 3.48, 22.59], [-4.4, 4.42, 23.74], [-2.93, 1.73, 23.74], [-4.52, -0.95, 23.74], [-7.58, -0.95, 23.74], [-9.04, 1.73, 23.74], [-10.63, -0.95, 23.74], [-3.03, -0.02, 24.88], [-9.15, -0.02, 24.88], [-7.57, 2.67, 24.89], [-10.75, -2.69, 24.89], [-4.32, 2.68, 24.9], [-6.01, -0.18, 24.9], [-7.49, -2.69, 24.9], [-12.13, -0.18, 24.9], [-5.92, 1.7, 25.51], [-9.1, -3.67, 25.54], [-2.9, 3.56, 26.22], [-6.12, -1.81, 26.2], [-3.11, 0.06, 26.84], [-9.25, 0.05, 26.86], [-4.7, -0.9, 27.47], [-3.01, 1.91, 27.5], [-10.83, -0.9, 27.51], [-6.23, -3.45, 27.49], [-4.43, 4.48, 27.52], [-7.61, -0.9, 27.51], [-6.01, 1.77, 27.54], [-9.2, -3.58, 27.57], [-10.75, -2.63, 28.76], [-9.27, -5.34, 28.7], [-4.49, 2.72, 28.65], [-4.67, -2.66, 28.62], [-6.1, -0.01, 28.66], [-7.69, -2.65, 28.7], [-3.01, 3.62, 29.7], [-6.17, -1.75, 29.7], [-4.64, 0.97, 29.82], [-7.83, -4.38, 29.86], [-1.34, 0.97, 29.92], [-6.03, 3.47, 29.82], [-7.44, 0.98, 29.88], [-9.15, -1.89, 29.92], [-2.96, 0.02, 29.91], [-9.11, 0.01, 30.12], [-6.13, 1.91, 31.08], [-6.53, -2.02, 50.56], [-9.09, -1.32, 49.36], [-8.09, -3.98, 49.19], [-11.15, -0.79, 48.69], [-7.35, -2.16, 48.83], [-6.73, -0.32, 48.36], [-5.69, -3.07, 48.18], [-8.03, -2.27, 46.97], [-10.51, -0.23, 46.66], [-5.32, -2.08, 45.4], [-7.41, 0.55, 45.34], [-7.48, -1.72, 44.84], [-11.27, -0.38, 44.84], [-7.53, -3.99, 44.33], [-9.66, -1.39, 44.28], [-7.41, 2.19, 43.03], [-7.03, -0.99, 42.77], [-9.43, -0.1, 41.52], [-8.61, -2.86, 41.47], [-8.67, -5.13, 40.96], [-7.81, -1.11, 40.96], [-7.01, 0.64, 40.45], [-6.2, -2.12, 40.4], [-8.6, -1.22, 39.15], [-8.22, -4.41, 38.89], [-5.97, -0.83, 37.64], [-8.09, 1.78, 37.59], [-8.15, -0.5, 37.08], [-9.0, -4.52, 37.08], [-8.14, -2.75, 36.67], [-10.31, -0.23, 36.77], [-4.97, -2.19, 35.25], [-6.43, -0.03, 34.83], [-5.96, -4.91, 34.86], [-8.08, -1.68, 32.97], [-9.21, -3.49, 31.68], [-7.74, 0.23, 33.34], [-7.22, 2.14, 32.85], [-6.0, -0.01, 32.31], [-9.25, 0.57, 32.12], [-1.88, 0.67, 50.56], [-4.44, 1.36, 49.36], [-3.44, -1.3, 49.19], [-6.5, 1.9, 48.69], [-2.71, 0.52, 48.83], [-2.08, 2.37, 48.36], [-1.05, -0.39, 48.18], [-3.38, 0.42, 46.97], [-5.86, 2.45, 46.66], [-9.96, -4.77, 45.4], [-2.77, 3.24, 45.34], [-2.83, 0.96, 44.84], [-6.63, 2.31, 44.84], [-2.88, -1.31, 44.33], [-5.01, 1.29, 44.28], [-12.06, -0.49, 43.03], [-2.38, 1.69, 42.77], [-4.78, 2.59, 41.52], [-3.97, -0.17, 41.47], [-4.02, -2.45, 40.96], [-3.17, 1.58, 40.96], [-2.36, 3.32, 40.45], [-1.55, 0.56, 40.4], [-3.95, 1.46, 39.15], [-3.57, -1.72, 38.89], [-10.62, -3.51, 37.64], [-3.45, 4.46, 37.59], [-3.5, 2.18, 37.08], [-4.36, -1.84, 37.08], [-3.7, -0.1, 36.34], [-5.62, 2.63, 36.55], [-9.68, -4.59, 35.27], [-2.65, 3.47, 35.24], [-2.23, -1.13, 33.96], [-4.02, 1.6, 34.23], [-4.36, -0.55, 33.91], [-3.43, 3.39, 33.47], [-2.93, 5.09, 32.61], [-1.82, 2.54, 32.71], [-4.49, 2.68, 31.96]], "largest_force_eV_per_A": 0.036}, "notes_on_the_results": {"warnings": ["Zn₂SnO₄'s bare levels, and so the dipole, are those of its partly filled plane, and may be far from a real surface's. So may the line-up, where the crystals hardly bond.", "CaSnF₆'s bare levels, and so the dipole, are those of its partly filled plane, and may be far from a real surface's. So may the line-up, where the crystals hardly bond.", "The joined cell has rearranged, moving an atom of F in CaSnF₆ by 1.8 Å, and another search could end elsewhere."]}, "run_times": ["structure search with the learned potential PET-MAD and D3 (220 atoms): 556 s on 16 vCPUs (Intel Xeon).", "r²SCAN+rVV10 potentials and edges of a bulk crystal in our DFT code, 2 runs (8 to 14 atoms): 6 to 10 s each on 16 vCPUs (AMD EPYC).", "HSE06 band edges of a bulk crystal in our DFT code, 2 runs (8 to 14 atoms): 7 to 15 s each on 16 vCPUs (AMD EPYC).", "r²SCAN+rVV10 relaxation of a slab in our DFT code, 3 runs (80 to 220 atoms): 81 to 2,851 s each on 16 vCPUs (Intel Xeon).", "r²SCAN+rVV10 single point of a slab in our DFT code, 3 runs (80 to 220 atoms): 46 to 247 s each on 16 vCPUs (Intel Xeon)."]}